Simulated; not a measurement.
{"formula": "Cs2BaP4O12", "space_group": "I-4", "property": "Bader charges", "method": {"name": "r²SCAN, with Bader's analysis of the density", "program": "our DFT code", "known_error": "In our tests on over 100 crystals, our DFT code's and VASP's mean charges of an element differed by 0.01 e in the median, and by about 0.3 e at most, in perchlorates, where our DFT code's match a calculation with all the electrons."}, "notes": ["Sites are numbered by element in the order of the structure's list, and are given only where an element's atoms differ by 0.05 e or more.", "A Bader charge is not an oxidation state: in a salt it's usually smaller, and in an alloy it also counts how the atoms share the space.", "Our own script averages the atoms' charges, and gives any maximum of the density on a bond between two like atoms of a non-metal or metalloid to those atoms.", "The remaining notes are on the crystal's structure and ground state.", "The gap in r²SCAN is typically 20 to 30% too narrow, by our tests."], "structure": {"cell": {"a": 7.94, "c": 10.88}, "sites": [["Cs", "4e", 0, 0, 0.175], ["Ba", "2c", 0, 0.5, 0.25], ["P", "8g", 0.157, 0.2038, 0.5247], ["O", "8g", 0.0401, 0.8149, 0.5616], ["O", "8g", 0.1462, 0.6833, 0.0544], ["O", "8g", 0.1849, 0.7493, 0.3576]], "relaxed_in": "r²SCAN", "starting_structure": "a guess, made by putting other elements into a known structure and scaling its cell"}, "values": {"mean_charges_e": {"Cs": 0.91, "Ba": 1.73, "P": 3.85, "O": -1.58}, "charges_of_unlike_sites_e": {"O1": -1.61, "O2": -1.56, "O3": -1.57}, "mean_basin_volumes_Å3": {"Cs": 34.6, "Ba": 24.1, "P": 3.0, "O": 17.4}}, "ground_state": {"method": "r²SCAN", "program": "our DFT code", "energy_above_hull_meV_per_atom": 0, "magnetic_order": "none"}, "notes_on_the_results": {"notes": ["The basins leave out 8% of the cell, where the density is under 0.001 electrons per bohr³."]}, "run_times": {"this_property": ["Our DFT code, r²SCAN single point with Bader charges (19 atoms, 5×5×5 k-mesh): 74 s on 4 vCPUs (Intel Xeon)."]}}